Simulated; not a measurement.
{"subject": "Segregation of Zr to the Σ3 (111)[1-10] symmetric tilt boundary of Mo (bcc)", "series": ["Guests at the Σ3 (111)[1-10] symmetric tilt boundary of Mo (bcc), in which the guest changes", "Zr at the grain boundaries of Mo (bcc), in which the boundary changes", "Zr at the Σ3 (111)[1-10] symmetric tilt boundary of bcc metals, in which the host changes"], "method": "Plane-wave PAW r²SCAN, at a cutoff of 450 eV, with no spin–orbit coupling, zero-point energy or entropy. The periodic cell has 120 sites and one guest for every 0.69 nm² of the boundary, 8.9 Å from its images. Its size is fixed, and its second boundary, whose atoms are held, is 13.9 Å away. The learned potential PET-MAD proposed forms at the boundary from 24 starts. r²SCAN relaxed 7 of those forms, mostly the likeliest to be lowest. The perfect crystal, in a cell of 128 sites, was searched likewise. The starts had the guest both on sites and in holes, and an atom that it replaces goes to the perfect crystal. The boundary has more symmetry than the whole cell, so some of the forms that were relaxed may be near copies. Only the lowest of any that match is listed. A guest beside a vacancy wasn't tried, and a large one may lie lower there. Relaxations ran to 0.015 eV/Å, looser than the program's default, on 6 k-points with a Gaussian smearing of 0.25 eV. Each energy is a single point on 30 k-points, at a smearing of 0.15 eV, with a search for lower electronic states, extrapolated to no smearing. In those the program solves a few k-points and interpolates to the rest, which isn't its default, and the search's trials take a coarser mesh. The other cells' meshes are about as dense. The other methods are such single points on r²SCAN's lowest structures, scaled to their own volume of Mo: PBEsol (300 eV, lengths × 0.9932) and RPBE (300 eV, lengths × 1.008). Neighbours are an element's atoms up to 1.25 times as far as its nearest. A segregation energy is a form's energy less that of the guest's lowest form in the perfect crystal, so a negative one means that the boundary binds it. Whether the guest would dissolve or precipitate isn't tested.", "known_errors": "In our tests on 14 cases in metals, twice the area moved the lowest segregation energy by 0.04 eV on average (6% of the mean size, and at most 0.20 eV), and the change in the work of separation by 0.05 eV on average (5% of the mean size, and at most 0.39 eV). Harder searches on other potentials found a form over 0.05 eV lower, in the bulk or at the boundary, in none of 40 random cases, and on the faces in 1 of 40.", "lab_check": "This sort missed its lab check, of segregation energies in metals. Differences between guests' enthalpies in one metal were off by 0.43 eV, or 139% of their measured size. The median of three of our higher-energy boundaries stood for a polycrystal. Ours is the lowest site's energy at 0 K, while a measurement is made hot, and averages over many sites.", "clean_boundary": {"method": "r²SCAN", "crystal": "bcc", "sigma": 3, "disorientation_deg": 60.0, "energy_J_m2": 2.026, "excess_volume_A": 0.26, "work_of_separation_J_m2": 4.41, "roomiest_hole_radius_A": 2.1, "roomiest_hole_radius_in_the_bulk_A": 1.76, "repeat_in_coincidence_cells": 1, "found_by": "A search of 2,861 trials on interatomic potentials, ranked by the learned PET-MAD, varied the grains' slide, the boundary's number of atoms and its repeat, at the crystal's composition. r²SCAN relaxed the lowest candidates, and this is the lowest of those that ended soundly, or the simplest that ties with it. Another form lies within 3% of its energy."}, "in_the_perfect_crystal": [{"form": "in place of Mo", "r²SCAN": {"site_without_the_guest": {"neighbours": "14 Mo at a mean 2.91 Å", "Voronoi_volume_A3": 15.6}, "guest_to_neighbours_A": {"Mo": [2.78, 2.78, 2.78, 2.78, 2.78, 2.78, 2.78, 2.78, 3.17, 3.17, 3.17, 3.17, 3.17, 3.17]}, "guest_Voronoi_volume_A3": 16.4, "largest_move_of_the_host_A": 0.05, "guest_Bader_charge_e": 1.2}}], "at_the_boundary": [{"form": "in place of Mo, 1.9 Å from the plane", "r²SCAN": {"site_without_the_guest": {"neighbours": "13 Mo at a mean 2.93 Å", "Voronoi_volume_A3": 17.0}, "guest_off_that_site_A": 0.39, "guest_to_neighbours_A": {"Mo": [2.74, 2.74, 2.75, 2.92, 2.93, 2.94, 2.98, 3.06, 3.12, 3.17, 3.39, 3.4, 3.41]}, "guest_Voronoi_volume_A3": 18.6, "largest_move_of_the_host_A": 0.19, "guest_Bader_charge_e": 1.29, "segregation_energy_eV": -0.59}}, {"form": "in place of Mo, on the plane (the roomiest site)", "r²SCAN": {"site_without_the_guest": {"neighbours": "14 Mo at a mean 3.00 Å", "Voronoi_volume_A3": 18.1}, "guest_to_neighbours_A": {"Mo": [2.83, 2.84, 2.9, 2.91, 2.91, 2.92, 2.97, 2.98, 3.16, 3.17, 3.23, 3.25, 3.31, 3.32]}, "guest_Voronoi_volume_A3": 19.1, "largest_move_of_the_host_A": 0.11, "guest_Bader_charge_e": 1.33, "segregation_energy_eV": -0.5}}, {"form": "in place of Mo, 2.9 Å from the plane", "r²SCAN": {"site_without_the_guest": {"neighbours": "14 Mo at a mean 2.90 Å", "Voronoi_volume_A3": 15.7}, "guest_to_neighbours_A": {"Mo": [2.78, 2.78, 2.79, 2.79, 2.79, 2.8, 2.82, 2.92, 3.06, 3.06, 3.07, 3.19, 3.19, 3.19]}, "guest_Voronoi_volume_A3": 16.6, "largest_move_of_the_host_A": 0.1, "guest_Bader_charge_e": 1.24, "segregation_energy_eV": 0.12}}, {"form": "in place of Mo, 3.8 Å from the plane", "r²SCAN": {"site_without_the_guest": {"neighbours": "14 Mo at a mean 2.90 Å", "Voronoi_volume_A3": 15.4}, "guest_to_neighbours_A": {"Mo": [2.65, 2.77, 2.78, 2.78, 2.78, 2.79, 2.79, 2.79, 3.16, 3.16, 3.16, 3.19, 3.2, 3.2]}, "guest_Voronoi_volume_A3": 16.2, "largest_move_of_the_host_A": 0.08, "guest_Bader_charge_e": 1.18, "segregation_energy_eV": 0.19}}, {"form": "in place of Mo, 1.2 Å from the plane (the tightest site)", "r²SCAN": {"site_without_the_guest": {"neighbours": "10 Mo at a mean 2.77 Å", "Voronoi_volume_A3": 15.4}, "guest_to_neighbours_A": {"Mo": [2.48, 2.72, 2.76, 2.77, 2.78, 2.81, 2.91, 3.0]}, "guest_Voronoi_volume_A3": 17.0, "largest_move_of_the_host_A": 0.15, "guest_Bader_charge_e": 0.97, "segregation_energy_eV": 0.79}}], "lowest_form": {"segregation_energy_eV": {"r²SCAN": -0.59, "PBEsol": -0.5, "RPBE": -0.49}, "agreement": "The methods agree on the sign. In r²SCAN, PBEsol and RPBE the boundary binds the guest. They span 0.10 eV, or 17% of the largest."}, "cohesion": {"method": "The cell is parted at the weakest cut that was found for the clean boundary (others may be as weak) by 13 Å of vacuum, with a dipole correction, and relaxed. The change in the work of separation is the guest's energy on the faces less that in its lowest form at the boundary (Rice and Wang's measure), so a positive one strengthens it and a negative one embrittles it. This is ideal brittle parting, with no plasticity, and it matters only as far as the guest gathers there. r²SCAN relaxed 3 of the potential's forms on the faces.", "lab_check": "This sort passed its lab check, of the sign of a guest's effect on cohesion in metals. Most of those measurements are loose, and the size of the change is unchecked.", "with_the_guest_in_its_lowest_form_on_or_just_under_either_face": {"form": "in place of Mo, 0.3 Å beyond the outermost plane of a face", "r²SCAN": {"site_without_the_guest": {"neighbours": "7 Mo at a mean 2.76 Å"}, "guest_off_that_site_A": 0.32, "guest_to_neighbours_A": {"Mo": [2.79, 2.82, 2.83, 2.83, 3.1, 3.1, 3.1]}, "largest_move_of_the_host_A": 0.06, "guest_Bader_charge_e": 1.04, "change_in_work_function_eV": -0.35, "segregation_energy_eV": -1.09}, "change_in_work_of_separation_eV_per_guest": {"r²SCAN": -0.51, "PBEsol": -0.58, "RPBE": -0.46}, "at_this_coverage": {"r²SCAN": {"J_m2": -0.12, "percent_of_the_clean_work": -2.7}}, "agreement": "The methods agree on the sign. In r²SCAN, PBEsol and RPBE it lowers the work of separation of the boundary. They span 0.12 eV, or 21% of the largest."}, "with_the_guest_left_where_that_cut_finds_it": "That cut misses the guest, which stays 1.3 Å under a face."}, "structure": {"about": "The lowest form at the boundary, relaxed in r²SCAN, in Å, from the guest outwards. The boundary is normal to z.", "cell": [[8.912, 0.0, 0.0], [4.456, 7.718, 0.0], [0.0, 0.0, 27.811]], "atoms": "Zr 0.00 0.00 0.00; Mo 2.36 -1.36 -0.33; Mo -2.35 -1.37 -0.33; Mo 0.01 2.73 -0.33; Mo -2.25 1.29 1.33; Mo 2.26 1.29 1.34; Mo 0.01 -2.61 1.34; Mo -0.05 -2.54 -1.55; Mo 2.23 1.42 -1.55; Mo -2.31 1.42 -1.55; Mo 0.01 -0.02 3.17; Mo 0.00 2.53 2.25; Mo -2.20 -1.28 2.26; Mo 2.21 -1.28 2.26; Mo -0.08 0.19 -3.52; Mo 2.09 -1.06 -2.75; Mo -2.26 -1.06 -2.75; Mo -0.09 2.70 -2.76; Mo 2.25 3.85 0.44; Mo 4.46 0.02 0.42; Mo -2.22 1.27 4.06; Mo 2.24 1.27 4.06; Mo 0.01 -2.59 4.06; Mo -0.09 -2.38 -4.41; Mo 2.15 1.49 -4.41; Mo 4.46 2.57 -0.33; Mo -2.33 1.50 -4.41; Mo -4.49 -2.49 -1.44; Mo -4.45 -2.58 1.42; Mo -2.22 3.84 3.17; Mo -4.45 -0.01 3.17; Mo 2.24 3.84 3.18; Mo 2.16 -3.66 -3.45; Mo -2.33 -3.66 -3.45; Mo 4.37 0.18 -3.45; Mo 0.01 2.56 4.98; Mo -2.22 -1.31 4.98; Mo 2.24 -1.31 4.98; Mo 4.46 2.56 2.27; Mo 2.15 -1.09 -5.33; Mo 4.37 2.77 -2.77; Mo 0.01 -0.02 5.87; Mo -2.32 -1.09 -5.33; Mo -0.09 2.78 -5.33; Mo -0.09 0.21 -6.22; Mo -4.45 -2.59 4.06; Mo -4.54 -2.37 -4.35; Mo 4.47 2.55 4.98; Mo -2.21 1.26 6.80; Mo 2.24 1.26 6.80; Mo 0.01 -2.60 6.80; Mo -2.21 3.84 5.89; Mo 2.24 3.84 5.89; Mo -4.44 -0.03 5.89; Mo 4.37 2.77 -5.32; Mo -0.09 -2.36 -7.12; Mo 2.15 -3.64 -6.21; Mo -2.33 -3.64 -6.21; Mo 2.14 1.50 -7.12; Mo 4.37 0.20 -6.21; Mo -2.32 1.50 -7.12; Mo 6.67 3.85 0.43; Mo 0.01 2.54 7.70; Mo -2.21 -1.31 7.70; Mo 2.24 -1.31 7.70; Mo 2.14 -1.07 -8.04; Mo -2.32 -1.07 -8.04; Mo -0.09 2.78 -8.04; Mo -4.44 -2.60 6.81; Mo 0.01 -0.03 8.60; Mo -4.55 -2.36 -7.12; Mo -0.09 0.22 -8.94; Mo 4.47 2.54 7.71; Mo 4.36 2.79 -8.04; Mo -2.22 3.83 8.60; Mo 2.24 3.83 8.60; Mo -4.44 -0.02 8.60; Mo -2.21 1.25 9.53; Mo 2.24 1.25 9.53; Mo 0.02 -2.61 9.53; Mo 2.14 -3.64 -8.94; Mo -2.32 -3.64 -8.94; Mo 4.36 0.21 -8.94; Mo -0.09 -2.36 -9.86; Mo 2.14 1.50 -9.86; Mo -2.32 1.50 -9.86; Mo 0.01 2.54 10.47; Mo -2.22 -1.31 10.47; Mo 2.24 -1.31 10.47; Mo -4.44 -2.61 9.52; Mo 2.13 -1.06 -10.76; Mo -2.32 -1.06 -10.76; Mo -4.55 -2.36 -9.86; Mo -0.09 2.80 -10.76; Mo 0.01 -0.04 11.16; Mo -0.09 0.22 -11.65; Mo 4.47 2.54 10.47; Mo 4.36 2.80 -10.76; Mo -2.21 3.82 11.16; Mo 2.24 3.82 11.16; Mo -4.44 -0.04 11.16; Mo 2.14 -3.64 -11.65; Mo -2.32 -3.64 -11.65; Mo 4.36 0.22 -11.65; Mo -0.04 -2.47 12.38; Mo 2.19 1.38 12.38; Mo -2.27 1.38 12.38; Mo -0.10 -2.35 -12.58; Mo 2.13 1.51 -12.58; Mo -2.33 1.51 -12.58; Mo -4.50 -2.47 12.38; Mo -4.55 -2.35 -12.58; Mo -0.10 0.23 13.59; Mo 2.13 -1.07 -13.52; Mo -2.32 -1.07 -13.52; Mo -0.09 2.79 -13.52; Mo 2.13 -3.63 13.59; Mo -2.32 -3.63 13.59; Mo 4.36 0.23 13.59; Mo 4.36 2.79 -13.52"}, "run_times": ["relaxations with the learned potential PET-MAD, which propose the guest's sites, 3 runs (120 to 128 atoms): 69 to 72 s each on 16 vCPUs (AMD EPYC, Intel Xeon).", "r²SCAN relaxation, 13 runs (120 to 129 atoms): 177 to 1,469 s each on 8 vCPUs (AMD EPYC, Intel Xeon).", "r²SCAN single point, with a search for lower electronic states, in the DFT code, 9 runs (120 to 128 atoms): 340 to 2,343 s each on 16 vCPUs (AMD EPYC, Intel Xeon).", "PBEsol stresses of the perfect crystal, for its lattice, in the DFT code (1 atoms): 5 s on 16 vCPUs (AMD EPYC).", "PBEsol single point, with a search for lower electronic states, in the DFT code, 2 runs (128 atoms): 144 to 227 s each on 16 vCPUs (AMD EPYC).", "RPBE stresses of the perfect crystal, for its lattice, in the DFT code (1 atoms): 4 s on 16 vCPUs (AMD EPYC).", "RPBE single point, with a search for lower electronic states, in the DFT code, 2 runs (128 atoms): 100 to 154 s each on 16 vCPUs (AMD EPYC, Intel Xeon).", "r²SCAN single point, with a search for lower electronic states, in the DFT code, 2 runs (120 atoms): 47 to 62 s each on one H200.", "PBEsol single point, with a search for lower electronic states, in the DFT code, 3 runs (120 atoms): 23 to 27 s each on one H100.", "PBEsol single point, with a search for lower electronic states, in the DFT code, 2 runs (120 atoms): 24 s each on one H200.", "RPBE single point, with a search for lower electronic states, in the DFT code, 4 runs (120 atoms): 20 to 37 s each on one H100.", "RPBE single point, with a search for lower electronic states, in the DFT code (120 atoms): 23 s on one H200.", "r²SCAN relaxation, in which at least one calculation stopped for want of memory, 5 runs: 527 to 788 s each on 8 vCPUs (AMD EPYC, Intel Xeon).", "r²SCAN relaxation (120 atoms): 19 s on one H200.", "r²SCAN relaxation, 4 runs (120 to 121 atoms): 17 to 22 s each on one H100.", "r²SCAN single point, with a search for lower electronic states, in the DFT code, 2 runs (120 atoms): 63 to 64 s each on one H100."]}